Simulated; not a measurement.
{"property": "local vibrational modes of a defect", "host": "rock-salt MgO", "formula": "MgO", "defect": "B on a site of Mg paired with a vacancy of Mg", "symbol": "B_Mg–v_Mg", "charge": "-1", "space_group_of_the_host": "Fm-3m", "series": ["Local modes of B on a site of Mg paired with another defect, in rock-salt MgO", "Local modes of B_Mg–v_Mg in rock-salt MgO, by charge", "Local modes of B_Mg–v_Mg(-1) across hosts"], "method": "Every value is calculated by DFT, and not measured, in the plane-wave PAW program VASP 6.6.1, and is in the meta-GGA r²SCAN unless it's under another method's name. The cell has 78 sites, on the lattice of r²SCAN in our DFT code, with one mean-value k-point, a cutoff of 500 eV and the PAW files B_GW, Mg and O_GW_new. Its charge has a uniform background, and its forces no correction for that. Each run began with a rough one in PBEsol, from neutral atoms, whose mismatch in charge can set off a BRMIX warning there. The form and spin that it starts from were the lowest at this charge in HSE06, in a search of many sites, shapes and spins in our DFT code, on an earlier build, in which this charge is stable for some Fermi levels. That leaves out states whose carrier spreads into the host's bands. Such a search misses a lower form in about 4% of cases. r²SCAN relaxed that start, and moved the light atom (B#1) by ±0.02 Å along three axes. The other force constants began as the perfect supercell's in r²SCAN, with guessed springs for new bonds. Those that a local mode needs were then calculated, by further moves along it, until at least 95% of it lay along calculated moves. That analysis is by our own code. To compare methods, the screened hybrid HSE06 and the GGAs PBEsol and RPBE were each set to relax the defect in that cell, and to move it there along the highest of those modes, up to three (only the highest of a degenerate set), allowing for a small change in their shape. All keep that one lattice. Each method's own would change its values. There is no dispersion term, spin–orbit coupling, temperature or zero-point expansion of the lattice.", "lab_check": "For modes of heavier atoms, r²SCAN passed a check against 45 measured lines in semiconductors, with none in an oxide. It found no mode for one. Its harmonic values of the rest were 2.0% off on average and 9% at worst, and its changes between defects in one host were 8% off, with the right sign in 269 of the 270 that were over 3%. HSE06 was about 2% off, and PBEsol and RPBE 3 to 4% too low. Over both H and heavier atoms, 45 isotope shifts were 4.6% off. Most of the measured lines were read in abstracts, reviews and tables, and no mode in a gap of the host's bands was among them.", "known_error": "In 95 defects in oxides, nitrides and other crystals with wide gaps, a cell of about twice this size changed local modes by 0.5% on average and 2.6% at most, but for one that relaxed otherwise. A 2×2×2 k-mesh changed those of about 120 defects by 0.2% on average and 3% at most. Harder PAW files at 950 eV changed 115 defects' modes by 0.5% on average and 7% at most. Moving every atom changed three defects' by at most 0.2%. A mode near a band's edge can count as local in one cell and not in another, and one can be missed if it's weakly localised, above all in a gap, or if it lies mostly on a displaced neighbour. Under 1,000 cm⁻¹ HSE06's values, which come from its forces, are now and then rough. ", "definitions": "A local mode here lies outside the perfect crystal's phonon bands (over 1% above their top, or in a gap and 2.5% clear of them), and has at least 30% of its kinetic energy on the light atoms and their neighbours. The defect's other atoms may have modes of their own, which are given apart, and only where they were calculated and lie over 2% above the bands. The point group is that of the atoms within about 3 Å of the defect, to 0.05 Å. Modes that it makes degenerate are given as one, at their mean, since the cell's shape and its k-points can split them, and can lower the point group too. Wavenumbers are harmonic unless they're called anharmonic, and are for each element's commonest isotope. Whether a mode shows in infrared absorption or Raman scattering isn't calculated. A light atom's force constants and own wavenumbers are with every other atom held, along its three principal axes, and aren't lines of a spectrum. Its quartiles are those of the wavenumbers among which its kinetic energy along that axis is shared once all atoms move. Inside the host's bands these are rough, since they rest mostly on the perfect crystal's force constants, and are no sharp lines. A small v is a vacancy.", "structure_in_r²SCAN": {"shape": "One B lies between the sites, with 3 O at 1.39 to 1.46 Å and 2 Mg at 2.39 to 2.40 Å. A 6-fold site of Mg is empty, 1.02 Å from the B. A 6-fold site of Mg is empty, 2.14 Å from the B. The two empty sites are 2.97 Å apart.", "point_group": "Cs", "atoms_Å": {"B#1": "0.000 0.000 0.000", "O#2": "1.174 -0.592 0.439", "O#3": "-0.587 1.177 0.438", "O#4": "-0.497 -0.496 -1.280", "Mg#5": "-0.593 1.564 -1.712", "Mg#6": "1.568 -0.596 -1.711"}, "largest_force_left_eV/Å": 0.007}, "electrons_in_r²SCAN": {"net_spin_μB": 0, "least_gap_within_one_spin_at_the_k_point_eV": 6.11, "energies_of_other_net_spins_above_it_unrelaxed_eV": {"2 μB": 6.15}}, "top_of_the_host's_phonon_bands_in_r²SCAN": "703 cm⁻¹, from the force constants of a perfect cell of 160 sites. Those lack the long-range field of the longest longitudinal optical waves, which may lie higher, or in a gap. Without that field a gap among the optical bands can also close, and a mode in it then isn't listed.", "local_modes": [{"r²SCAN_wavenumber_cm⁻¹": 1251, "degeneracy": 1, "lies": "78% above the host's phonon bands", "shares_of_its_kinetic_energy": {"B#1": 0.76, "O#2": 0.11, "O#3": 0.11}, "moves_for_a_longest_of_1": {"B#1": "-0.71 0.71 0.00", "O#2": "0.26 -0.15 0.09", "O#3": "0.15 -0.26 -0.09", "O#4": "0.05 -0.05 0.00"}, "changes_of_bonds_with_those_moves": {"B#1–O#2": 1.21, "B#1–O#3": -1.21, "B#1–Mg#5": -0.67, "B#1–Mg#6": 0.67}, "direction_of_B#1's_move": "0° from a ⟨110⟩ direction", "isotopes_in_r²SCAN": [{"change": "¹⁰B in place of ¹¹B at B#1", "wavenumber_cm⁻¹": 1297, "shift_cm⁻¹": 46.6}], "by_method_cm⁻¹": {"r²SCAN": 1251, "HSE06": 1274, "PBEsol": 1239, "RPBE": 1234}, "methods'_range_as_%_of_their_mean": 3.2}, {"r²SCAN_wavenumber_cm⁻¹": 1038, "degeneracy": 1, "lies": "48% above the host's phonon bands", "shares_of_its_kinetic_energy": {"B#1": 0.65, "O#3": 0.14, "O#2": 0.14, "O#4": 0.03}, "moves_for_a_longest_of_1": {"B#1": "0.35 0.35 0.87", "O#2": "-0.30 0.10 -0.22", "O#3": "0.10 -0.31 -0.22", "O#4": "-0.06 -0.06 -0.14", "Mg#5": "-0.01 0.07 0.01", "Mg#6": "0.07 -0.01 0.01"}, "changes_of_bonds_with_those_moves": {"B#1–O#2": -0.79, "B#1–O#3": -0.8, "B#1–O#4": 1.16, "B#1–Mg#5": 0.52, "B#1–Mg#6": 0.52}, "direction_of_B#1's_move": "25° from a ⟨111⟩ direction", "isotopes_in_r²SCAN": [{"change": "¹⁰B in place of ¹¹B at B#1", "wavenumber_cm⁻¹": 1071, "shift_cm⁻¹": 33.4}], "by_method_cm⁻¹": {"r²SCAN": 1038, "HSE06": 1072, "PBEsol": 1032, "RPBE": 1022}, "methods'_range_as_%_of_their_mean": 4.8}, {"r²SCAN_wavenumber_cm⁻¹": 828, "degeneracy": 1, "lies": "18% above the host's phonon bands", "motion": "It mainly stretches O#4–B#1.", "shares_of_its_kinetic_energy": {"O#4": 0.36, "O#2": 0.25, "O#3": 0.24, "B#1": 0.11}, "moves_for_a_longest_of_1": {"B#1": "-0.02 -0.02 0.67", "O#2": "0.70 -0.39 0.21", "O#3": "-0.39 0.70 0.21", "O#4": "-0.34 -0.34 -0.88", "Mg#5": "0.01 0.04 0.03", "Mg#6": "0.04 0.01 0.03"}, "changes_of_bonds_with_those_moves": {"B#1–O#2": 0.62, "B#1–O#3": 0.62, "B#1–O#4": 1.58, "B#1–Mg#5": 0.49, "B#1–Mg#6": 0.49}, "isotopes_in_r²SCAN": [{"change": "¹⁰B in place of ¹¹B at B#1", "wavenumber_cm⁻¹": 832, "shift_cm⁻¹": 4.5}], "by_method_cm⁻¹": {"r²SCAN": 828, "HSE06": 850, "PBEsol": 815, "RPBE": 811}, "methods'_range_as_%_of_their_mean": 4.8}, {"r²SCAN_wavenumber_cm⁻¹": 742, "degeneracy": 1, "lies": "6% above the host's phonon bands, but so near them that the longest longitudinal optical waves, which the cell lacks, may reach it", "shares_of_its_kinetic_energy": {"B#1": 0.53, "O#4": 0.13, "O#2": 0.07, "O#3": 0.07}, "moves_for_a_longest_of_1": {"B#1": "-0.62 -0.61 0.49", "O#2": "0.14 0.19 -0.20", "O#3": "0.19 0.14 -0.20", "O#4": "0.29 0.28 0.02", "Mg#5": "-0.09 0.03 -0.07", "Mg#6": "0.03 -0.09 -0.07"}, "changes_of_bonds_with_those_moves": {"B#1–O#4": -0.2, "B#1–Mg#5": 0.69, "B#1–Mg#6": 0.7}, "direction_of_B#1's_move": "6° from a ⟨111⟩ direction", "isotopes_in_r²SCAN": [{"change": "¹⁰B in place of ¹¹B at B#1", "wavenumber_cm⁻¹": 761, "shift_cm⁻¹": 19.6}]}], "light_atoms_in_r²SCAN": [{"atom": "B#1", "neighbours_Å": {"O#2": 1.387, "O#3": 1.387, "O#4": 1.46, "Mg#5": 2.394, "Mg#6": 2.396}, "principal_axes": [{"axis": "0.71 -0.71 0.00", "force_constant_eV/Å²": 49.7, "own_wavenumber_cm⁻¹": 1108, "quartiles_cm⁻¹": [1250, 1250, 1250]}, {"axis": "0.31 0.31 0.90", "force_constant_eV/Å²": 32.1, "own_wavenumber_cm⁻¹": 890, "quartiles_cm⁻¹": [650, 1040, 1040]}, {"axis": "-0.64 -0.63 0.44", "force_constant_eV/Å²": 15.6, "own_wavenumber_cm⁻¹": 622, "quartiles_cm⁻¹": [410, 740, 740]}]}], "bonds_by_method_Å": {"mean from B#1 to O#2 and O#3": {"r²SCAN": 1.387, "HSE06": 1.383, "PBEsol": 1.392, "RPBE": 1.394}}, "host_crystal": {"primitive_cell_Å": ["2.1019 -2.1019 0.0000", "-2.1019 0.0000 -2.1019", "2.1019 2.1019 0.0000"], "supercell_matrices": {"78 sites": [[-1, 3, 1], [1, 3, 4], [4, 3, 2]]}}, "run_times": ["r²SCAN relaxation, force constants and local modes, in VASP, in the small cell (77 atoms): 1,932 s on 16 vCPUs (Intel Xeon).", "HSE06 relaxation and displacements, in VASP, in the small cell (77 atoms): 1,064 s on 32 vCPUs (AMD EPYC).", "PBEsol relaxation and displacements, in VASP, in the small cell (77 atoms): 436 s on 16 vCPUs (Intel Xeon).", "RPBE relaxation and displacements, in VASP, in the small cell (77 atoms): 289 s on 16 vCPUs (Intel Xeon).", "r²SCAN single point at another spin, in VASP, in the small cell (77 atoms): 274 s on 16 vCPUs (Intel Xeon)."]}